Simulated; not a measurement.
{"property": "segregation of a dopant, solute or vacancy to a planar fault", "host": "Al", "host_structure": "fcc", "fault": "top of the slip by 1/6[1 1 -2] on (1 1 1)", "guest": "Ti on a site of Al", "series": ["Guests on sites of Al at the top of the slip by 1/6[1 1 -2] on (1 1 1) in fcc Al"], "definition": "A segregation energy is that of the cell with the guest at a site, less that with it at the reference, 10.4 Å from the fault's middle. A negative one means that the fault binds the guest. The crystal has slipped by 0.62 of the vector, where its energy is highest, so a negative one lowers the barrier to slip.", "method": "r²SCAN, with plane waves and PAW, in a fixed periodic cell of 120 sites, in which the faults lie 23 Å apart and the guest 9.8 Å from its images. The learned potential PET-MAD, which knows no charge, relaxed 15 starts, with the guest or its neighbours pushed off each site. r²SCAN relaxed every atom, from each ideal site, keeping each start's symmetry, with each atomic plane's centre held sideways. The plane waves faded out smoothly about a cutoff of 360 eV, with Gaussian smearing of 0.2 eV, and energies are taken to zero width. It was relaxed on 4×4×2 k-points, and its energy is on 10×10×3. The DFT code's search for lower electronic states ran on each final structure, on the coarser mesh, and included magnetic ones. PBEsol and RPBE repeated the main sites as single points on r²SCAN's structures, at 330 and 330 eV. The structures were scaled by 1.005 for PBEsol and 1.018 for RPBE, which brings the pure host to that functional's own volume. There is no spin–orbit coupling, and no vibration or temperature. Neighbours are listed out to 3.45 Å, or to 1.22 times the nearest one's distance if that is more.", "known_errors": "These segregation energies haven't been checked against measurements. Wider or longer cells, or denser k-meshes, moved the energies of ten substitutional solutes in nonmagnetic elemental metals by 0.005 eV (5%) on average, and at most by 0.02. Larger cells weren't tried in compounds. A search with three times the starts and no symmetry changed one of 13 cases drawn at random, none of them an interstitial, by over 0.01 eV. That was Ni in TiN, by 0.06, which can leave its site in several directions. A metal's expansion is an estimate, corrected by the finer mesh's stress and a guessed stiffness, and can differ by 0.05 Å from its relaxed structure's.", "segregation_energy_on_the_site_nearest_the_fault's_middle_eV": {"r2SCAN": -0.043, "PBEsol": 0.03, "RPBE": 0.029}, "agreement": "The methods disagree on the sign. They span 0.073, or 215% of their mean size.", "sites": [{"height_ang": -1.19, "segregation_energy_eV": {"r2SCAN": -0.043, "PBEsol": 0.03, "RPBE": 0.029}, "r2SCAN": {"without_the_guest": {"neighbours_ang": "2 Al at 2.783, 6 Al at 2.825, 3 Al at 2.832, 1 Al at 3.283"}, "neighbours_ang": "2 Al at 2.743, 2 Al at 2.812, 2 Al at 2.821, 2 Al at 2.833, 2 Al at 2.862, 1 Al at 2.868, 1 Al at 3.122, 1 Al at 3.444", "move_off_the_site_ang": 0.1, "segregation_on_the_coarser_mesh_eV": -0.008}}, {"height_ang": -3.51, "segregation_energy_eV": {"r2SCAN": -0.03, "PBEsol": 0.01, "RPBE": 0.016}, "r2SCAN": {"without_the_guest": {"neighbours_ang": "9 Al at 2.824, 3 Al at 2.832"}, "neighbours_ang": "1 Al at 2.786, 2 Al at 2.795, 4 Al at 2.810, 2 Al at 2.817, 2 Al at 2.824, 1 Al at 2.829", "move_off_the_site_ang": 0.04, "segregation_on_the_coarser_mesh_eV": -0.016}}, {"height_ang": -5.82, "segregation_energy_eV": {"r2SCAN": 0.036}, "r2SCAN": {"without_the_guest": {"neighbours_ang": "12 Al at 2.825"}, "neighbours_ang": "3 Al at 2.796, 9 Al at 2.808", "move_off_the_site_ang": 0.02, "segregation_on_the_coarser_mesh_eV": 0.024}}, {"height_ang": -8.12, "segregation_energy_eV": {"r2SCAN": -0.007}, "r2SCAN": {"without_the_guest": {"neighbours_ang": "12 Al at 2.826"}, "neighbours_ang": "8 Al at 2.804, 4 Al at 2.808", "move_off_the_site_ang": 0.0, "segregation_on_the_coarser_mesh_eV": -0.007}}, {"height_ang": -10.43, "role": "the reference", "stands_at_eV": 0.0, "r2SCAN": {"without_the_guest": {"neighbours_ang": "12 Al at 2.826"}, "neighbours_ang": "7 Al at 2.804, 3 Al at 2.807, 2 Al at 2.812", "move_off_the_site_ang": 0.01}}], "change_in_the_fault's_energy_for_each_percent_of_those_sites_mJ_per_m2": {"about": "It's an estimate for dilute guests spread at random, with no segregation. One part sums the energies on the 6 atomic planes of Al nearest the fault, and is uncertain by about 1.0, from the reference alone. The other is from the fault's own stress, as each per cent changes the lattice by +0.014%, taken as alike along all axes.", "r2SCAN": -1.7, "its_parts": {"from_the_sites": -1.7, "from_the_lattice": 0.0}}, "relaxation_volume_at_the_reference_from_the_cell's_pressure_r2SCAN_ang3": 0.7, "clean_fault_r2SCAN": {"energy_mJ_per_m2": 218, "expansion_along_the_normal_ang": 0.09, "volume_for_each_site_ang3": 16.02}, "perfect_crystal_r2SCAN": {"space_group": "Fm-3m (225)", "unstrained_cell_to_which_the_indices_refer": {"a_ang": 3.995, "b_ang": 3.995, "c_ang": 3.995, "alpha": 90.0, "beta": 90.0, "gamma": 90.0}, "bulk_modulus_at_fixed_shape_and_sites_GPa": 92}, "structures_r2SCAN": {"about": "The atoms are those nearest the guest, in Å from it, with z along the fault's normal.", "cell_ang": [[8.475, -4.893, 0.0], [0.0, 9.786, 0.0], [-0.537, 1.321, 23.177]], "at_a_height_of_-1.19_ang": ["Ti 0.000 0.000 0.000", "Al -0.545 1.369 2.313", "Al 0.912 -1.157 2.314", "Al 1.410 -2.431 -0.091", "Al -1.400 2.437 -0.092", "Al -1.388 -2.452 -0.117", "Al -2.818 0.024 -0.118", "Al 1.418 2.451 -0.106", "Al 2.831 0.003 -0.106", "Al 0.007 1.612 -2.364", "Al 1.399 -0.799 -2.365", "Al -1.389 -0.802 -2.377", "Al -1.885 -1.090 2.238", "Al 2.257 1.303 2.251", "Al 0.014 -3.294 -2.430", "Al -2.845 1.660 -2.430", "Al 2.860 1.652 -2.426", "Al -0.538 -3.595 2.303", "Al -3.384 1.332 2.302", "Al 3.719 -1.120 2.300", "Al 0.891 3.783 2.301", "Al -0.529 -0.305 4.614", "Al 2.296 -3.581 2.286", "Al -1.953 3.782 2.285", "Al 0.014 -4.885 -0.102", "Al -4.224 2.455 -0.103", "Al -4.232 -2.443 -0.123", "Al -2.793 -3.250 -2.429", "Al -1.403 4.057 -2.419", "Al 2.812 -3.244 -2.417"], "at_the_reference": ["Ti 0.000 0.000 0.000", "Al -1.400 -0.807 -2.289", "Al 0.003 1.621 -2.287", "Al 1.405 -0.807 -2.288", "Al 0.004 -1.617 2.291", "Al -1.398 0.812 2.292", "Al -1.401 -2.430 0.005", "Al -2.805 0.003 0.004", "Al 1.405 0.811 2.292", "Al 1.408 -2.428 0.004", "Al -1.399 2.434 0.004", "Al 1.409 2.433 0.004", "Al 2.812 0.002 0.005", "Al 0.004 -3.291 -2.314", "Al -2.848 1.650 -2.314", "Al -2.848 -1.645 2.320", "Al 2.856 1.650 -2.314", "Al 2.855 -1.645 2.320", "Al 0.004 3.296 2.320", "Al -2.799 -3.254 -2.309", "Al -1.413 4.056 -2.310", "Al 2.807 -3.252 -2.310", "Al -4.218 0.802 2.316", "Al 1.421 -4.051 2.316", "Al -2.799 3.257 2.316", "Al 4.225 -0.798 -2.310", "Al -1.414 0.823 -4.599", "Al 0.004 -1.634 -4.600", "Al 1.421 0.821 -4.599", "Al 2.806 3.258 2.315"]}, "run_times": ["r²SCAN relaxation of the perfect crystal, in the DFT code (1 atoms): 9 s on 8 vCPUs (AMD EPYC).", "r²SCAN single points of the perfect crystal, in the DFT code (10 atoms): 59 s on 8 vCPUs (AMD EPYC).", "r²SCAN relaxations and single points along a slip, in the DFT code, 2 runs (10 atoms): 62 to 598 s each on 16 vCPUs (AMD EPYC).", "a search of a guest's sites and forms on the learned potential PET-MAD (120 atoms): 45 s on 16 vCPUs (AMD EPYC).", "r²SCAN runs of the wide cell without a guest, in the DFT code, 2 runs (120 atoms): 177 to 200 s each on 16 vCPUs (AMD EPYC, Intel Xeon 6975P-C).", "r²SCAN relaxation and single point of a guest at one site, in the DFT code, 5 runs (120 atoms): 1,026 to 1,486 s each on 16 vCPUs (AMD EPYC 9755, Intel Xeon 6975P-C, Intel Xeon Platinum 8488C).", "PBEsol search for the perfect crystal's volume, in the DFT code (1 atoms): 4 s on 8 vCPUs (AMD EPYC).", "PBEsol single points on r²SCAN's structures, in the DFT code, 3 runs (120 atoms): 404 to 457 s each on 16 vCPUs (AMD EPYC, Intel Xeon 6975P-C).", "RPBE search for the perfect crystal's volume, in the DFT code (1 atoms): 5 s on 8 vCPUs (AMD EPYC).", "RPBE single points on r²SCAN's structures, in the DFT code, 3 runs (120 atoms): 429 to 808 s each on 16 vCPUs (AMD EPYC 9755, Intel Xeon)."]}